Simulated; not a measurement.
{"formula": "CsIF8", "space_group": "P4/nmm", "property": "Bader charges", "method": {"name": "r²SCAN, with Bader's analysis of the density", "program": "our DFT code", "known_error": "In our tests on over 100 crystals, our DFT code's and VASP's mean charges of an element differed by 0.01 e in the median, and by about 0.3 e at most, in perchlorates, where our DFT code's match a calculation with all the electrons."}, "notes": ["A Bader charge is not an oxidation state: in a salt it's usually smaller, and in an alloy it also counts how the atoms share the space.", "Our own script averages the atoms' charges, and gives any maximum of the density on a bond between two like atoms of a non-metal or metalloid to those atoms.", "The values leave out spin–orbit coupling.", "The remaining notes are on the crystal's structure and ground state.", "The gap of a halide in r²SCAN is typically 25 to 35% too narrow, by our tests."], "structure": {"origin_choice": 2, "cell": {"a": 7.861, "c": 5.154}, "sites": [["Cs", "2a", 0.75, 0.25, 0], ["I", "2c", 0.25, 0.25, 0.3854], ["F", "8i", 0.25, 0.0443, 0.583], ["F", "8j", 0.105, 0.105, 0.1817]], "relaxed_in": "r²SCAN", "starting_structure": "a guess, made by putting other elements into another crystal's structure, and relaxing or resizing it with learned potentials"}, "values": {"mean_charges_e": {"Cs": 0.98, "I": 4.01, "F": -0.62}, "mean_basin_volumes_Å3": {"Cs": 34.6, "I": 7.5, "F": 14.5}}, "ground_state": {"method": "r²SCAN", "program": "our DFT code", "energy_above_hull_meV_per_atom": 0, "magnetic_order": "none"}, "run_times": {"this_property": ["Our DFT code, r²SCAN single point with Bader charges (20 atoms, 175 k-points): 46 s on 4 vCPUs (Intel Xeon)."]}}